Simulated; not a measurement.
{"formula": "LaAsS3", "space_group": "P2_1/m", "property": "phonon spectrum", "method": {"name": "harmonic phonons by finite displacements in r²SCAN", "program": "Our DFT code for the forces and phonopy 4.13 for the interpolation, with our own scripts for the force constants and sums", "known_error": "In our tests of r²SCAN, 11 of 136 crystals with a measured structure had an imaginary mode, and in 7 crystals whose lowest mode was at 20i to 73i cm⁻¹, VASP's lay within 9 cm⁻¹ of it."}, "notes": ["The force constants are from frozen waves at 8 distinct wavevectors, on a superlattice that is at least 10 Å across.", "The LO–TO splitting is from Born charges and ε∞ found by perturbation theory in our DFT code with r²SCAN.", "The optical frequencies at Γ are without the shift of the longitudinal modes.", "The zone's boundary is listed only where a wave doubles the cell.", "The dispersion's lines are in the reciprocal axes of the conventional cell, and run from Γ up to the wave that doubles the primitive cell. A point with * is interpolated, which is least sure for the lowest branches, and can make a real mode imaginary. At ζ = 0 the longitudinal modes have their shift for that direction.", "A negative frequency is an imaginary one.", "Wavevectors q are in the reciprocal axes of the conventional cell.", "The remaining notes are on the crystal's structure and ground state.", "The gap in r²SCAN is typically 20 to 30% too narrow, by our tests."], "caution": "Some of these results are doubtful; see the notes after them.", "values": {"has_imaginary_modes": true, "most_imaginary_frequency_cm-1": -57, "most_imaginary_at": "q = (1/2, 0, 0)", "highest_frequency_cm-1": 407, "optical_frequencies_at_gamma_cm-1": [34, 58, 67, 77, 88, 97, 110, 112, 130, 131, 134, 162, 167, 182, 182, 202, 226, 228, 236, 246, 263, 342, 356, 359, 360, 401, 404], "highest_longitudinal_frequency_at_gamma_cm-1": 406, "frequencies_at_zone_boundary_cm-1": {"q = (1/2, 0, 0)": [-57, 37, 54, 69, 77, 82, 87, 115, 116, 119, 120, 127, 135, 135, 152, 178, 181, 184, 203, 214, 222, 243, 258, 278, 351, 354, 363, 382, 404, 405], "q = (1/2, 0, 1/2)": [-46, 29, 66, 72, 76, 83, 86, 109, 109, 120, 131, 131, 139, 139, 161, 164, 169, 191, 199, 220, 227, 244, 261, 274, 346, 360, 366, 372, 403, 406], "q = (0, 0, 1/2)": [-42, 28, 59, 60, 60, 62, 85, 90, 95, 115, 116, 118, 123, 138, 152, 171, 180, 198, 201, 229, 231, 236, 260, 272, 347, 353, 360, 362, 404, 407], "q = (0, 1/2, 0)": [43, 43, 61, 61, 83, 83, 92, 92, 102, 102, 122, 122, 146, 146, 180, 180, 198, 198, 211, 211, 214, 214, 253, 253, 352, 352, 386, 386, 392, 392], "q = (1/2, 1/2, 0)": [48, 48, 67, 67, 88, 88, 103, 103, 112, 112, 124, 124, 145, 145, 172, 172, 190, 190, 209, 209, 230, 230, 258, 258, 360, 360, 377, 377, 396, 396], "q = (0, 1/2, 1/2)": [50, 50, 60, 60, 75, 75, 94, 94, 103, 103, 122, 122, 143, 143, 180, 180, 194, 194, 211, 211, 216, 216, 256, 256, 353, 353, 381, 381, 393, 393], "q = (1/2, 1/2, 1/2)": [60, 60, 70, 70, 82, 82, 94, 94, 118, 118, 130, 130, 144, 144, 164, 164, 193, 193, 207, 207, 237, 237, 255, 255, 360, 360, 376, 376, 396, 396]}, "dispersion_cm-1": {"(ζ, 0, 0)": {"ζ = 0": [0, 0, 0, 34, 58, 67, 77, 88, 97, 112, 118, 130, 134, 135, 162, 167, 182, 202, 207, 226, 228, 244, 252, 263, 342, 359, 360, 385, 401, 404], "ζ = 1/4*": [-15, 33, 45, 54, 70, 78, 85, 89, 106, 113, 122, 126, 129, 133, 157, 173, 184, 195, 202, 220, 225, 244, 254, 272, 346, 357, 361, 384, 402, 405], "ζ = 1/2": [-57, 37, 54, 69, 77, 82, 87, 115, 116, 119, 120, 127, 135, 135, 152, 178, 181, 184, 203, 214, 222, 243, 258, 278, 351, 354, 363, 382, 404, 405]}, "(0, ζ, 0)": {"ζ = 0": [0, 0, 0, 58, 67, 77, 87, 88, 97, 110, 112, 130, 131, 135, 167, 180, 182, 182, 202, 226, 228, 236, 246, 263, 356, 359, 360, 379, 401, 404], "ζ = 1/12*": [-5, 10, 20, 62, 68, 76, 87, 89, 97, 110, 113, 129, 130, 138, 168, 180, 182, 182, 203, 225, 227, 235, 247, 263, 354, 359, 361, 379, 400, 403], "ζ = 1/4*": [18, 31, 50, 74, 75, 80, 81, 92, 97, 107, 121, 123, 129, 149, 174, 180, 182, 188, 206, 221, 222, 229, 248, 260, 351, 357, 370, 383, 398, 400], "ζ = 1/2": [43, 43, 61, 61, 83, 83, 92, 92, 102, 102, 122, 122, 146, 146, 180, 180, 198, 198, 211, 211, 214, 214, 253, 253, 352, 352, 386, 386, 392, 392]}, "(0, 0, ζ)": {"ζ = 0": [0, 0, 0, 34, 58, 67, 77, 88, 97, 111, 112, 130, 135, 152, 162, 167, 182, 192, 202, 226, 228, 238, 263, 278, 342, 359, 360, 361, 404, 406], "ζ = 1/4*": [-25, 27, 33, 50, 59, 64, 75, 92, 94, 112, 113, 125, 139, 140, 155, 174, 175, 199, 200, 228, 229, 237, 262, 275, 344, 357, 360, 362, 404, 407], "ζ = 1/2": [-42, 28, 59, 60, 60, 62, 85, 90, 95, 115, 116, 118, 123, 138, 152, 171, 180, 198, 201, 229, 231, 236, 260, 272, 347, 353, 360, 362, 404, 407]}}, "density_of_states": {"bin_width_cm-1": 25, "percent_of_modes": [1, 5, 8, 11, 11, 9, 5, 8, 8, 5, 6, 0, 0, 1, 9, 6, 4], "percent_imaginary": 1.2}, "mean_frequency_cm-1": null, "zero_point_energy_meV_per_atom": null, "vibrational_entropy_J_per_K_mol_atoms": null, "isochoric_heat_capacity_J_per_K_mol_atoms": null}, "structure": {"cell": {"a": 5.384, "b": 6.45, "c": 6.871, "beta": 105.19}, "sites": [["La", "2e", 0.188, 0.25, 0.2894], ["As", "2e", 0.4241, 0.25, 0.8725], ["S", "2e", 0.8405, 0.25, 0.8747], ["S", "4f", 0.2978, 0.5157, 0.662]], "relaxed_in": "r²SCAN", "starting_structure": "a guess, made by putting other elements into another crystal's structure, and relaxing or resizing it with learned potentials"}, "ground_state": {"method": "r²SCAN", "program": "our DFT code", "energy_above_hull_meV_per_atom": 7, "magnetic_order": "none"}, "notes_on_the_results": {"notes": ["There are imaginary modes at 3 of the 8 wavevectors that were calculated. The lowest calculated mode is 57i cm⁻¹ at q = (1/2, 0, 0). It has 74% of its kinetic energy on S and 22% on As. S moves furthest. So the crystal would distort at 0 K, unless zero-point motion prevents it. Heat can make such a structure stable, which harmonic phonons can't show.", "The sums over the modes don't count as values, since they need every mode to be real. With every imaginary mode, which is 1.2% of all, taken as a real one of the same size, the sums over the zone give a mean frequency of 189 cm⁻¹, a zero-point energy of 35.1 meV per atom, and at 298 K an entropy of 33.5 and a heat capacity of 22.9 J/(K·mol of atoms). The lowest gap in the spectrum runs from 279 to 342 cm⁻¹.", "The remaining notes are on the crystal's structure and ground state.", "Learned potentials relaxed some other structures of this formula and put them higher, and DFT didn't calculate them, so one may still be lower."]}, "run_times": {"this_property": ["Our DFT code, r²SCAN single point, 19 runs (10 atoms, 128 k-points): 37 to 72 s each on 4 vCPUs (Intel Xeon), summing to 18 min.", "Our DFT code, r²SCAN single point, 59 runs (20 atoms): from 12 s (64 k-points) to 44 s (4×4×4 k-mesh) on 16 vCPUs, summing to 26 min.", "Our DFT code, r²SCAN DFPT permittivity and Born charges with their ground state (10 atoms, 60 k-points, further k-points of its own for the field's response): 38 s on 16 vCPUs (Intel Xeon).", "phonopy, phonon spectrum and thermal properties from given force constants (10 atoms): 3 s on 4 vCPUs (Intel Xeon).", "phonopy, phonon density of states from given force constants (10 atoms): 2 s on 4 vCPUs (Intel Xeon).", "phonopy, phonon dispersion from given force constants (10 atoms): 2 s on 4 vCPUs (Intel Xeon).", "Together these used 8.2 vCPU-hours."]}}